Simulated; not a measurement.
{"property": "energy of slip along a plane", "host": "ZnS", "host_structure": "zinc-blende", "slip": "slip by 1/6[1 1 -2] on (1 1 1), in the glide set", "condition": "2×10²⁰ free holes per cm³", "series": ["The slip by 1/6[1 1 -2] on (1 1 1), in the glide set in zinc-blende ZnS, by free carriers"], "definition": "It's the generalised stacking-fault energy: the excess over the perfect crystal, for each unit of area, as the crystal above a plane slips on that below. Its highest value is the unstable fault energy, and isn't a dislocation's Peierls barrier. On the straight path the atoms and the cell relax only along the normal. No atom relaxes along the vector, and the plane keeps its smallest cell, so a lower route may exist. The carriers have a uniform background of opposite charge in place of dopants, in the neutral crystal's lattice. The smearing weakens their binding, and a deep level can draw only on the carriers of this short cell.", "method": "r²SCAN, with plane waves and PAW, in a leaning periodic cell of 14 atoms with no vacuum, and one slip plane in its 22 Å. The learned potential PET-MAD mapped 99 shifts, up to 0.8 Å to either side of the straight path, in the unstrained neutral crystal. It found no route over 4% lower, and r²SCAN's top fell by under 2% when it was shaken and freed sideways. The plane waves faded out smoothly about a cutoff of 360 eV, with Gaussian smearing of 0.1 eV, and energies are taken to zero width. It was relaxed on 10×10×1 (generalised) k-points, and its energy is on 21×21×2 (generalised). The DFT code's search for lower electronic states ran on each final structure, and included magnetic ones. HSE06, PBEsol and LDA repeated the highest points and the end as single points on r²SCAN's structures, at 300, 300 and 300 eV. The structures were scaled by 0.994 for PBEsol and 0.983 for LDA, which brings the pure host to that functional's own volume. HSE06 took the coarser mesh, and its energies add r²SCAN's change from that to the finer one. There is no spin–orbit coupling, and no vibration or temperature. Neighbours are listed out to 2.85 Å, or to 1.22 times the nearest one's distance if that is more.", "known_errors": "The energy of slip hasn't been checked against measurements. Cells half as long again moved six curves' tops by 0.3% on average. A search on a wider grid, with about four times the points, found no lower unbroken path for any of 20 curves drawn at random. The effect of strain or of carriers hasn't been checked against measurements.", "geometry_r2SCAN": {"vector_in_the_printed_cells_ang": [1.906, 1.1, 0.0], "its_length_ang": 2.201, "gap_between_the_atomic_planes_ang": 0.778}, "straight_path": {"highest_energy_mJ_per_m2": {"r2SCAN": 748, "HSE06": 735, "PBEsol": 778, "LDA": 858}, "agreement": "The methods agree on the sign. They span 123, or 16% of their mean size.", "its_share_of_the_vector": 0.5, "steepest_slope_r2SCAN_GPa": 11.35, "curve_r2SCAN": {"share_of_the_vector": [0.1, 0.2, 0.3, 0.4, 0.5, 0.6, 0.7, 0.8, 0.9, 1.0], "energy_mJ_per_m2": [138, 381, 585, 708, 748, 708, 587, 386, 147, 12.5], "restoring_stress_GPa": [10.35, 10.8, 7.52, 3.65, 0.01, -3.61, -7.42, -10.64, -10.15, 0.0], "expansion_along_the_normal_ang": [0.05, 0.12, 0.2, 0.24, 0.26, 0.25, 0.2, 0.13, 0.06, 0.02], "shortest_distance_across_the_plane_ang": ["S–Zn 2.26", "S–Zn 2.22", "S–Zn 2.21", "S–Zn 2.20", "S–Zn 2.20", "S–Zn 2.20", "S–Zn 2.21", "S–Zn 2.22", "S–Zn 2.26", "S–Zn 2.34"]}, "at_the_highest_point_r2SCAN": {"on_the_coarser_mesh_mJ_per_m2": 746, "nearest_inequivalent_atoms": [{"element": "S", "height_ang": -3.64, "neighbours_ang": "4 Zn at 2.333", "bader_charge_e": -0.96}, {"element": "Zn", "height_ang": -2.87, "neighbours_ang": "1 S at 2.319, 3 S at 2.334", "bader_charge_e": 0.98}, {"element": "S", "height_ang": -0.55, "neighbours_ang": "2 Zn at 2.197, 1 Zn at 2.319", "bader_charge_e": -0.95}, {"element": "Zn", "height_ang": 0.55, "neighbours_ang": "2 S at 2.197, 1 S at 2.289", "bader_charge_e": 0.95}, {"element": "S", "height_ang": 2.83, "neighbours_ang": "1 Zn at 2.289, 3 Zn at 2.341", "bader_charge_e": -0.96}, {"element": "Zn", "height_ang": 3.63, "neighbours_ang": "1 S at 2.316, 3 S at 2.341", "bader_charge_e": 0.97}], "cell_ang": [[3.812, 0.0, 0.0], [1.906, 3.301, 0.0], [-0.953, 1.65, 22.046]], "atoms_ang": ["Zn 1.906 1.100 0.286", "S 1.906 1.100 2.613", "Zn 3.812 2.201 3.396", "S 3.812 2.201 5.725", "Zn 1.906 3.301 6.504", "S 1.906 3.301 8.823", "Zn 2.859 1.650 9.915", "S 2.859 1.650 12.204", "Zn 0.953 2.751 13.002", "S 0.953 2.751 15.318", "Zn 2.859 3.851 16.113", "S 2.859 3.851 18.432", "Zn 2.859 1.650 19.223", "S 2.859 1.650 21.546"]}}, "energy_at_the_straight_path's_end_mJ_per_m2": {"r2SCAN": 12.5, "HSE06": 5.7, "PBEsol": 12.9, "LDA": 16.5}, "perfect_crystal_r2SCAN": {"space_group": "F-43m (216)", "unstrained_cell_to_which_the_indices_refer": {"a_ang": 5.39, "b_ang": 5.39, "c_ang": 5.39, "alpha": 90.0, "beta": 90.0, "gamma": 90.0}, "bulk_modulus_at_fixed_shape_and_sites_GPa": 79, "unstrained_gap_eV": 2.71, "atoms": [{"element": "Zn", "neighbours_ang": "4 S at 2.334", "bader_charge_e": 0.97}, {"element": "S", "neighbours_ang": "4 Zn at 2.334", "bader_charge_e": -0.96}]}, "run_times": ["r²SCAN relaxation of the perfect crystal, in the DFT code (2 atoms): 7 s on 8 vCPUs (AMD EPYC).", "a search of paths of slip on the learned potential PET-MAD (8 atoms): 19 s on 16 vCPUs (Intel Xeon).", "r²SCAN single points of the perfect crystal, in the DFT code (14 atoms): 143 s on 8 vCPUs (Intel Xeon).", "r²SCAN relaxations and single points along a slip, in the DFT code, 2 runs (14 atoms): 133 to 738 s each on 16 vCPUs (AMD EPYC).", "HSE06 single points on r²SCAN's structures, in the DFT code (14 atoms): 399 s on 16 vCPUs (AMD EPYC 9755).", "PBEsol search for the perfect crystal's volume, in the DFT code (2 atoms): 4 s on 8 vCPUs (AMD EPYC).", "PBEsol single points on r²SCAN's structures, in the DFT code (14 atoms): 96 s on 16 vCPUs (Intel Xeon).", "LDA search for the perfect crystal's volume, in the DFT code (2 atoms): 4 s on 8 vCPUs (AMD EPYC).", "LDA single points on r²SCAN's structures, in the DFT code (14 atoms): 87 s on 16 vCPUs (Intel Xeon)."]}